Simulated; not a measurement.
{"material": "P6₃/mmc MoTe₂(0001) on F-43m BeSe(111)A", "family": "junctions of semiconductors and insulators", "design": {"substrate": "BeSe", "film": "MoTe2", "fit": 1}, "method": "One abrupt interface between two stoichiometric slabs in vacuum, at 0 K, with the film strained to the substrate. Indices are on the axes of each space group's standard setting. Each crystal was relaxed beforehand in r²SCAN+rVV10 in VASP. The learned potential PET-MAD ranked its faces and endings, and with D3 chose the arrangement, and but for magnetic metals and some other magnets set the film's thinning and inner displacements and each slab's far face, which DFT holds as they are. r²SCAN+rVV10 in our DFT code (PAW, 480 eV, dipole correction) relaxed up to 6 Å on each side of the interface, and the same atoms of each slab alone, for up to three pairs of endings. The values are those of the pair with the highest work of separation less the cost of its two cuts, which is the potential's less what the bare slabs gain in DFT. Band edges are those of the unstrained bulk crystals in HSE06, plus any spin–orbit shift from r²SCAN in VASP, lined up by the atoms' potentials in each slab's middle, and followed to the interface along any field there.", "check_against_measurements": {"summary": "The valence offsets were compared with published measurements on 103 pairs, whatever face was measured, and the conduction offsets on 40, many of them derived from measured gaps. They were 0.91 and 0.93 eV off (root mean square). Half of the valence offsets were within 0.38 eV, but 19 missed by over 1 eV, and the worst by 3.9 eV. Sorted afterwards, those with a face that is said to be made neutral by a partly filled plane, or with a warning of a field, did no better than predicting no change, and those with a gap of over 6 eV were about 1.2 eV off. The work and the dipole are unchecked. About a fifth of the library was added after this comparison: most of its magnets, ordered alloys and semimetals, every crystal of over 24 atoms, and those with Pr, Nd or a noble gas.", "properties": {"valence offset": {"bar": "missed, with a mean error in a change of 0.92 eV, against a bar of 0.35 and 1.76 for predicting no change", "least_change_taken_as_resolved": "0.95 eV"}, "conduction offset": {"bar": "missed, with a mean error in a change of 0.70 eV, against a bar of 0.35 and 1.42 for predicting no change", "least_change_taken_as_resolved": "0.95 eV"}}}, "known_limit": "Our DFT code often warns that a k-mesh, which is shifted off Γ, lacks the crystal's symmetry. For 107 bulk crystals with that warning, the HSE06 gaps were within 0.1 eV of VASP's. Its effect on the slabs is untested.", "warnings": ["Nothing tests how far the two crystals would react in time, or whether this interface could be grown. Other faces, endings or oxygen contents can give very different values."], "caution": "Some of these results are doubtful; see the notes after them.", "substrate": {"formula": "BeSe", "space_group": "F-43m", "lattice_lengths_A": [5.156, 5.156, 5.156], "face": "(111)A", "cells_in_the_ending": 4, "outer_planes_before_relaxing": "Be₃, Se₄ at 0.7 Å, Be₄ at 3.0 Å", "on_the_relaxed_bare_face": "each element's outermost atom lies at a depth of 0.0 Å for Be and 0.1 Å for Se", "hse06_gap_eV": 3.34, "r2scan_rvv10_gap_without_spin_orbit_coupling_eV": 3.06, "spin_orbit_coupling_included": true, "bare_ionisation_energy_eV": 5.63, "bare_electron_affinity_eV": 2.29}, "film": {"formula": "MoTe2", "space_group": "P6_3/mmc", "lattice_lengths_A": [3.546, 3.546, 14.239], "face": "(0001)", "cells_in_the_ending": 1, "outer_planes_before_relaxing": "Te, Mo at 1.8 Å", "on_the_relaxed_bare_face": "each element's outermost atom lies at a depth of 0.0 Å for Te and 1.8 Å for Mo", "note": "The lattice lengths are the unstrained crystal's, and the bare levels the strained film's.", "hse06_gap_eV": 1.21, "r2scan_rvv10_gap_without_spin_orbit_coupling_eV": 0.9, "spin_orbit_coupling_included": true, "bare_ionisation_energy_eV": 5.23, "bare_electron_affinity_eV": 4.02}, "fit": "4 cells of MoTe₂(0001) on 4 of BeSe(111)A, with [2-1-10] along [10-1], in 46.0 Å² and 112 atoms; the film is strained by +2.8% and +2.8% in the plane and −1.7% along its normal", "values": {"valence_offset_eV": -0.26, "conduction_offset_eV": -2.39, "work_of_separation_J_per_m2": 0.4, "shortest_distance_across_A": 2.85, "interface_dipole_eV": -0.66, "alignment": "staggered (type II), with the lower conduction edge in MoTe₂ and the higher valence edge in BeSe"}, "standard_errors": {}, "definitions": {"valence_offset_eV": "The film's valence edge less the substrate's.", "conduction_offset_eV": "The film's conduction edge less the substrate's.", "work_of_separation_J_per_m2": "The energy to part the interface into two relaxed slabs, with the film still strained.", "shortest_distance_across_A": "The shortest distance between an atom of the substrate and one of the film.", "interface_dipole_eV": "How far joining raises the film's levels against the substrate's, from where a common vacuum level puts them."}, "search": ["the learned potential PET-MAD, with D3's dispersion, relaxed 32 placings of 2 pairs of endings, and has a work of separation of 0.51 J/m² for this one", "BeSe(111)A is made neutral by a partly filled outer plane, and ends, before relaxing and in 4 cells of its face, in Be₃, Se₄ at 0.7 Å, Be₄ at 3.0 Å", "MoTe₂ ends, before relaxing and in one cell of its face, in Te, Mo at 1.8 Å"], "other_endings": ["in the same DFT with BeSe ending in Se, Be₄ at 2.2 Å, Se₄ at 3.0 Å, which ranks 0.60 J/m² behind: valence offset +1.74 eV, conduction offset −0.39 eV, dipole +0.14 eV and work of separation 0.19 J/m², with a bare ionisation energy of 6.83 eV for BeSe and Te–Se nearest across (its joined cell's furthest atom, of Se, moved 2.19 Å; less sure, for a rearranged joined cell and a rearranged bare slab)"], "bonding": "shortest distance across 2.85 Å (Te–Be, the film's atom first); contacts within 1.17 times their covalent radii and 0.7 Å of both atoms' shortest: none", "structure": {"cell_A": [[7.291, 0.0, 0.0], [3.645, 6.314, 0.0], [0.0, 0.0, 64.0]], "symbols": "Be Se Se Se Se Be Be Be Be Se Se Se Se Be Be Be Be Se Se Se Se Be Be Be Be Se Se Se Se Be Be Be Be Se Se Se Se Be Be Be Be Se Se Se Se Be Be Be Be Se Se Se Se Be Be Be Be Se Se Se Se Be Be Be Te Mo Te Te Mo Te Te Mo Te Te Mo Te Te Mo Te Te Mo Te Te Mo Te Te Mo Te Te Mo Te Te Mo Te Te Mo Te Te Mo Te Te Mo Te Te Mo Te Te Mo Te Te Mo Te", "substrate_atoms": 64, "positions_from_the_learned_potential_A": [[1.83, 3.15, 7.76], [1.83, 1.05, 7.86], [3.64, 4.2, 7.86], [5.47, 1.05, 7.83], [7.3, 4.2, 7.86], [9.11, 5.4, 8.73], [7.17, 2.03, 8.73], [5.47, 5.26, 8.8], [3.77, 2.03, 8.73], [3.65, 2.1, 10.96], [5.47, 5.26, 10.98], [7.29, 2.1, 10.96], [9.12, 5.26, 10.96], [7.27, 0.01, 11.7], [1.82, 3.16, 11.7], [3.67, 0.01, 11.7], [5.47, 3.13, 11.7], [5.47, 3.16, 13.93], [7.29, 6.31, 13.93], [9.11, 3.16, 13.93], [0.0, 0.0, 13.93], [1.82, 1.05, 14.67], [3.65, 4.21, 14.67], [5.47, 1.05, 14.67], [7.29, 4.21, 14.67], [7.29, 4.21, 16.9], [5.47, 1.05, 16.9], [3.65, 4.21, 16.9], [1.82, 1.05, 16.9], [3.65, 2.1, 17.65], [5.47, 5.26, 17.65], [7.29, 2.1, 17.65], [9.11, 5.26, 17.65], [9.11, 5.26, 19.88], [7.29, 2.1, 19.88], [5.47, 5.26, 19.88], [3.65, 2.1, 19.88], [5.47, 3.16, 20.62], [7.29, 6.31, 20.62], [9.11, 3.16, 20.62], [0.0, 0.0, 20.62], [7.29, -0.0, 22.86], [1.82, 3.16, 22.86], [3.65, -0.0, 22.86], [5.47, 3.16, 22.86], [7.29, 4.21, 23.6], [5.47, 1.05, 23.6], [3.65, 4.21, 23.6], [1.82, 1.05, 23.6], [1.82, 1.05, 25.82], [3.64, 4.22, 25.82], [5.47, 1.05, 25.82], [7.29, 4.21, 25.82], [9.11, 5.26, 26.6], [7.29, 2.11, 26.59], [5.47, 5.26, 26.6], [3.64, 2.11, 26.51], [3.65, 2.1, 28.77], [5.38, 5.31, 28.81], [7.29, 2.01, 28.81], [9.2, 5.31, 28.81], [9.02, 3.21, 29.12], [7.29, 6.2, 29.12], [5.56, 3.22, 29.12], [7.3, 4.22, 56.24], [1.83, 3.16, 54.48], [7.3, 4.22, 52.71], [1.83, 3.17, 49.35], [7.3, 4.22, 47.58], [1.83, 3.16, 45.82], [7.3, 4.22, 42.35], [1.83, 3.17, 40.59], [7.3, 4.22, 38.82], [9.11, 3.16, 35.45], [7.29, 4.22, 33.69], [9.11, 3.16, 31.95], [3.65, 4.22, 56.24], [5.47, 3.16, 54.48], [3.65, 4.22, 52.71], [5.48, 3.17, 49.35], [3.66, 4.22, 47.58], [5.48, 3.16, 45.82], [3.66, 4.22, 42.35], [5.48, 3.17, 40.59], [3.66, 4.22, 38.82], [5.47, 3.16, 35.45], [3.65, 4.23, 33.69], [5.47, 3.16, 31.95], [1.83, 1.06, 56.24], [3.65, 0.01, 54.48], [1.83, 1.06, 52.71], [3.66, 0.01, 49.35], [1.83, 1.06, 47.58], [3.66, 0.01, 45.82], [1.83, 1.06, 42.35], [3.66, 0.01, 40.59], [1.83, 1.06, 38.82], [3.65, 0.0, 35.45], [1.81, 1.05, 33.69], [3.64, 0.0, 31.95], [5.47, 1.06, 56.24], [0.0, 0.01, 54.48], [5.47, 1.06, 52.71], [0.01, 0.01, 49.35], [5.48, 1.06, 47.58], [0.01, 0.01, 45.82], [5.48, 1.06, 42.35], [0.01, 0.01, 40.59], [5.48, 1.06, 38.82], [7.29, 0.0, 35.47], [5.48, 1.05, 33.69], [7.29, 0.0, 31.92]], "relaxed_positions_A": [[1.83, 3.15, 7.76], [1.83, 1.05, 7.86], [3.64, 4.2, 7.86], [5.47, 1.05, 7.83], [7.3, 4.2, 7.86], [9.11, 5.4, 8.73], [7.17, 2.03, 8.73], [5.47, 5.26, 8.8], [3.77, 2.03, 8.73], [3.65, 2.1, 10.96], [5.47, 5.26, 10.98], [7.29, 2.1, 10.96], [9.12, 5.26, 10.96], [7.27, 0.01, 11.7], [1.82, 3.16, 11.7], [3.67, 0.01, 11.7], [5.47, 3.13, 11.7], [5.47, 3.16, 13.93], [7.29, 6.31, 13.93], [9.11, 3.16, 13.93], [0.0, 0.0, 13.93], [1.82, 1.05, 14.67], [3.65, 4.21, 14.67], [5.47, 1.05, 14.67], [7.29, 4.21, 14.67], [7.29, 4.21, 16.9], [5.47, 1.05, 16.9], [3.65, 4.21, 16.9], [1.82, 1.05, 16.9], [3.65, 2.1, 17.65], [5.47, 5.26, 17.65], [7.29, 2.1, 17.65], [9.11, 5.26, 17.65], [9.11, 5.26, 19.88], [7.29, 2.1, 19.88], [5.47, 5.26, 19.88], [3.65, 2.1, 19.88], [5.47, 3.16, 20.62], [7.29, 6.31, 20.62], [9.11, 3.16, 20.62], [0.0, 0.0, 20.62], [7.29, 0.0, 22.86], [1.82, 3.16, 22.86], [3.65, 0.0, 22.86], [5.47, 3.16, 22.86], [7.29, 4.21, 23.6], [5.47, 1.05, 23.6], [3.65, 4.21, 23.6], [1.82, 1.05, 23.6], [1.82, 1.05, 25.83], [3.65, 4.22, 25.83], [5.47, 1.05, 25.83], [7.29, 4.21, 25.83], [9.11, 5.26, 26.6], [7.29, 2.11, 26.6], [5.47, 5.26, 26.6], [3.65, 2.11, 26.51], [3.65, 2.11, 28.79], [5.39, 5.31, 28.84], [7.29, 2.01, 28.84], [9.2, 5.31, 28.84], [9.02, 3.21, 29.16], [7.29, 6.21, 29.16], [5.56, 3.21, 29.16], [7.29, 4.21, 56.39], [1.82, 3.16, 54.63], [7.29, 4.21, 52.87], [1.82, 3.16, 49.51], [7.29, 4.21, 47.74], [1.82, 3.16, 45.97], [7.29, 4.22, 42.51], [1.82, 3.16, 40.75], [7.29, 4.21, 38.98], [9.11, 3.16, 35.5], [7.29, 4.21, 33.74], [9.12, 3.16, 32.01], [3.64, 4.21, 56.39], [5.46, 3.16, 54.63], [3.64, 4.21, 52.87], [5.47, 3.16, 49.51], [3.64, 4.21, 47.74], [5.47, 3.16, 45.97], [3.64, 4.22, 42.51], [5.47, 3.16, 40.75], [3.64, 4.21, 38.98], [5.47, 3.16, 35.5], [3.65, 4.23, 33.75], [5.47, 3.16, 32.01], [1.82, 1.06, 56.39], [3.64, 0.0, 54.63], [1.82, 1.06, 52.87], [3.64, 0.01, 49.51], [1.82, 1.06, 47.74], [3.64, 0.0, 45.97], [1.82, 1.06, 42.51], [3.64, 0.01, 40.75], [1.82, 1.06, 38.98], [3.65, 0.0, 35.5], [1.81, 1.05, 33.75], [3.65, 0.01, 32.01], [5.46, 1.06, 56.39], [-0.01, 0.0, 54.63], [5.46, 1.06, 52.87], [-0.0, 0.01, 49.51], [5.47, 1.06, 47.74], [-0.0, 0.0, 45.97], [5.47, 1.06, 42.51], [-0.0, 0.01, 40.75], [5.47, 1.06, 38.98], [7.29, 0.0, 35.52], [5.48, 1.05, 33.75], [7.29, 0.0, 31.97]], "largest_force_eV_per_A": 0.044}, "notes_on_the_results": {"warnings": ["BeSe's bare levels, and so the dipole, are those of its partly filled plane, and may be far from a real surface's. So may the line-up, where the crystals hardly bond."]}, "run_times": ["structure search with the learned potential PET-MAD and D3 (112 atoms): 257 s on 16 vCPUs (AMD EPYC).", "r²SCAN+rVV10 potentials and edges of a bulk crystal in our DFT code, 2 runs (2 to 6 atoms): 4 to 5 s each on 16 vCPUs (AMD EPYC, Intel Xeon).", "HSE06 band edges of a bulk crystal in our DFT code, 2 runs (2 to 6 atoms): 9 to 31 s each on 16 vCPUs (AMD EPYC, Intel Xeon).", "r²SCAN+rVV10 relaxation of a slab in our DFT code, 5 runs (48 to 112 atoms): 27 to 538 s each on 16 vCPUs (AMD EPYC).", "r²SCAN+rVV10 single point of a slab in our DFT code, 5 runs (48 to 112 atoms): 23 to 414 s each on 16 vCPUs (AMD EPYC, Intel Xeon)."]}